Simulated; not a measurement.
{"formula": "Ba2ZnSi2S7", "space_group": "C2/c", "property": "band gap", "method": {"name": "HSE06, without phonons or spin–orbit coupling, but for the values that name the coupling", "program": "dft", "known_error": "In our tests on 150 semiconductors to which it gave 1 to 4 eV, HSE06 missed the measured gap by 0.3 eV on average, and was up to about 1 eV too narrow in ionic ones."}, "notes": ["Coordinates of k are in the reciprocal axes of the conventional cell."], "structure": {"cell": {"a": 10.141, "b": 12.705, "c": 10.111, "beta": 112.51}, "sites": [["Ba", "8f", 0.2281, 0.0471, 0.4706], ["Zn", "4e", 0, 0.744, 0.25], ["Si", "8f", 0.1163, 0.2892, 0.1341], ["S", "4e", 0, 0.369, 0.25], ["S", "8f", 0.0241, 0.3694, 0.9356], ["S", "8f", 0.107, 0.1264, 0.1351], ["S", "8f", 0.1795, 0.143, 0.751]], "relaxed_in": "r²SCAN+rVV10", "starting_structure": "a guess, made by putting other elements into another crystal's structure, and relaxing or resizing it with learned potentials"}, "values": {"band_gap_eV": 3.9, "gap_type": "indirect", "valence_top_at": "zone-boundary point k = (0, 1, 0)", "conduction_bottom_at": "Γ", "least_direct_gap_eV": 3.94, "least_direct_gap_at": "Γ", "band_gap_with_spin_orbit_eV": 3.9}, "ground_state": {"method": "r²SCAN+rVV10", "program": "dft", "energy_above_hull_meV_per_atom": 12, "band_gap_eV": 3.16, "magnetic_order": "none"}, "notes_on_the_results": {"notes": ["Spin–orbit coupling doesn't change the gap in r²SCAN on this structure, and so is taken not to change HSE06's."]}, "run_times": {"this_property": ["HSE06 single point with band energies (24 atoms, 12 k-points, bands at 3 k-points): 32 s on 16 vCPUs (AMD EPYC).", "r²SCAN single point (24 atoms, 18 k-points): 14 s on 4 vCPUs (AMD EPYC).", "r²SCAN single point (24 atoms, 84 k-points): 14 s on 16 vCPUs (AMD EPYC).", "r²SCAN single point with band energies, 2 runs (24 atoms, 18 k-points): 11 s (bands at 19 k-points) and 15 s (bands at 59 k-points) on 16 vCPUs (AMD EPYC).", "r²SCAN+SOC single point with band energies (24 atoms, 18 k-points, with a search for the band edges over many further k-points): 28 s on 16 vCPUs (AMD EPYC).", "Together these used 28 vCPU-minutes.", "Of these, the runs added for a study of the band edges with spin–orbit coupling (methods run: r²SCAN, r²SCAN+SOC) used 19 vCPU-minutes.", "A calculation may also rest on runs that weren't added for it."]}}